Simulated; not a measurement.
{"formula": "Sc5Ge2As", "space_group": "I4/mcm", "property": "magnetic ground state among collinear orders", "method": {"name": "r²SCAN", "program": "dft", "known_error": "On metals with no moment on V to Ni or in an f shell in our tests, it told rightly whether a magnet has a net moment or is an antiferromagnet in 4 of 7, gave moments to 7 of 18 that have no magnetic order, and made weak magnets' moments several times too large. Its competing phases and elements may have used any of our builds. Put on one zero, their energies agreed within 0.13 meV per atom in nine of ten, but about one magnetic run in fifty ended in another state."}, "notes": ["The moments are spins alone, and a site's is that within a sphere whose radius is about 0.4 of its atom's shortest bond.", "A label such as Sc1 counts that element's sites, in the structure's order.", "The polarisation is averaged over about 0.1 eV.", "r²SCAN can give a metal moments that are too large, or that the real one lacks, and can choose the wrong order."], "caution": "Some of these results are doubtful; see the notes after them.", "structure": {"cell": {"a": 7.154, "c": 12.525}, "sites": [["Sc", "4c", 0, 0, 0], ["Sc", "16l", 0.1614, 0.6614, 0.1474], ["Ge", "8h", 0.3594, 0.8594, 0], ["As", "4a", 0, 0, 0.25]], "relaxed_in": "r²SCAN", "starting_structure": "a guess, made by putting other elements into a known structure and scaling its cell"}, "values": {"magnetic_order": "ferromagnetic", "kind_of_order_is_decided_in_this_method": true, "net_moment_μB_per_formula_unit": 2.18, "magnetisation_T": 0.16, "site_moments_μB": {"Sc1": 0.27, "Sc2": 0.25, "Ge": -0.03, "As": -0.05}, "spin_polarisation_at_fermi_level_percent": 67, "list_of_orders": [{"order": "parallel spins", "energy_meV_per_magnetic_atom": 0}, {"order": "spins opposed in none of the Sc2–Sc2 pairs at 3.27 Å and all at 3.69 Å (0.2 μB on only 4/5 of the Sc)", "energy_meV_per_magnetic_atom": 7.7}, {"order": "spins opposed in 1/4 of the Sc1–Sc2 pairs at 3.26 Å, half of the Sc2–Sc2 pairs at 3.27 Å, half at 3.69 Å and half of the Sc1–Sc1 pairs at 6.26 Å", "energy_meV_per_magnetic_atom": 10.7}]}, "ground_state": {"method": "r²SCAN", "program": "dft", "energy_above_hull_meV_per_atom": 102}, "notes_on_the_results": {"notes": ["By their coarse meshes of k-points, the list's energies can be several meV off.", "This is the lowest state found from 18 collinear starts. The list's distances and energies, per Sc, are from rougher runs with fewer k-points, on the structure relaxed from parallel spins. With the two compared states relaxed and with the full k-points, the best other state lies 6.8 meV per Sc higher. The list leaves out further states, from +15.1 up."]}}